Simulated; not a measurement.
{"series": "Adsorption of SiMe3(NMe2) on β-Si₃N₄(0001), beyond DFT", "what_changes": "how the surface is ended", "about": "These values are gathered from the members' own records, and the series may have further members that aren't given here. A pair of members is compared in the methods that have both. The methods disagree on it if two put it in opposite orders, each by more than any stated margin, and it's otherwise too close to tell if one is within that margin. Signs are counted likewise. A percentage is null where the mean size is within the margin. Agreement between methods doesn't show that they're right.", "quantities": [{"quantity": "adsorption energy, in eV", "methods_and_checks": ["Plane-wave PAW DFT, with one adsorbate in a periodic slab's cell. A learned potential proposed the poses, r²SCAN+rVV10 relaxed the best, and the other functionals took its lowest structure, which they relaxed again on metals and left as it was elsewhere, so another form may be lower in them. Each value is for the lowest structure found in which the adsorbate stays whole, counted from the clean slab and the free adsorbate, and is negative for binding. A member that reacted in every start, or in effect in its lowest structure, is missing. Reactions weren't searched for and no barrier was calculated, so a member with no remark on a lower product may be only metastable too. Members can also differ in their cell, as each one's coverage shows, and unlike surfaces in their slab's thickness and in how fully they're ended. The methods beyond DFT are single points on r²SCAN+rVV10's structures. The RPA takes the whole slab and PBEsol's orbitals, and rSE adds renormalised single excitations. A CCSD(T)-corrected value is RPA+rSE's on the slab, or failing that r²SCAN+rVV10's, plus CCSD(T)'s difference from it on a capped cluster."], "members": [{"member": "bare β-Si₃N₄(0001)", "note": "0.7 per nm²; N bonded to the surface's Si at 1.91 Å; counted from a metastable form of the clean slab; the search also met a lower product of a reaction, at -5.45 eV in r²SCAN+rVV10; in r²SCAN+rVV10 its class is unchecked against measurements; in CCSD(T) its class is unchecked against measurements", "CCSD(T)-corrected": -2.48, "RPA+rSE": -2.42, "RPA": -2.22, "r²SCAN+rVV10": -2.44, "rev-vdW-DF2": -2.22, "RPBE-D3": -2.1, "HSE06-D3": -2.62, "ωB97M-V": -2.62}, {"member": "β-Si₃N₄(0001) with 6.0 F and 6.0 NH per nm²", "note": "0.7 per nm²; no bond to the surface; in r²SCAN+rVV10 its class is unchecked against measurements; in CCSD(T) its class is unchecked against measurements", "CCSD(T)-corrected": -0.43, "RPA+rSE": -0.47, "RPA": -0.34, "r²SCAN+rVV10": -0.52, "rev-vdW-DF2": -0.44, "RPBE-D3": -0.49, "HSE06-D3": -0.57, "ωB97M-V": -0.57}, {"member": "β-Si₃N₄(0001) with 6.0 NH₂ and 6.0 NH per nm²", "note": "0.7 per nm²; hydrogen-bonded; in r²SCAN+rVV10 its class is unchecked against measurements; in CCSD(T) its class is unchecked against measurements", "CCSD(T)-corrected": -0.46, "RPA+rSE": -0.49, "RPA": -0.36, "r²SCAN+rVV10": -0.54, "rev-vdW-DF2": -0.5, "RPBE-D3": -0.57, "HSE06-D3": -0.62, "ωB97M-V": -0.57}, {"member": "β-Si₃N₄(0001) with 6.0 OH and 6.0 NH per nm²", "note": "0.7 per nm²; hydrogen-bonded; counted from a metastable form of the clean slab; in r²SCAN+rVV10 its class is unchecked against measurements; in CCSD(T) its class is unchecked against measurements", "CCSD(T)-corrected": -0.79, "RPA+rSE": -0.85, "RPA": -0.71, "r²SCAN+rVV10": -0.94, "rev-vdW-DF2": -0.92, "RPBE-D3": -0.9, "HSE06-D3": -0.99, "ωB97M-V": -0.9}], "agreement": {"margin": 0.05, "all methods": {"on_each_member's_sign": {"agree": 4, "disagree": 0}, "on_each_pair's_order": {"agree": 5, "disagree": 0, "too_close_to_tell": 1}}, "RPA+rSE against CCSD(T)-corrected": {"on_each_member's_sign": {"agree": 4, "disagree": 0}, "on_each_pair's_order": {"agree": 5, "disagree": 0, "too_close_to_tell": 1}, "mean_difference": -0.0175, "mean_absolute_difference_as_percent_of_the_mean_size": 4.6, "mean_absolute_difference_in_changes_between_members_as_percent_of_their_mean_size": 5.7}, "RPA against CCSD(T)-corrected": {"on_each_member's_sign": {"agree": 4, "disagree": 0}, "on_each_pair's_order": {"agree": 5, "disagree": 0, "too_close_to_tell": 1}, "mean_difference": 0.132, "mean_absolute_difference_as_percent_of_the_mean_size": 12.7, "mean_absolute_difference_in_changes_between_members_as_percent_of_their_mean_size": 8.5}, "r²SCAN+rVV10 against CCSD(T)-corrected": {"on_each_member's_sign": {"agree": 4, "disagree": 0}, "on_each_pair's_order": {"agree": 5, "disagree": 0, "too_close_to_tell": 1}, "mean_difference": -0.07, "mean_absolute_difference_as_percent_of_the_mean_size": 8.7, "mean_absolute_difference_in_changes_between_members_as_percent_of_their_mean_size": 9.0}, "rev-vdW-DF2 against CCSD(T)-corrected": {"on_each_member's_sign": {"agree": 4, "disagree": 0}, "on_each_pair's_order": {"agree": 5, "disagree": 0, "too_close_to_tell": 1}, "mean_difference": 0.02, "mean_absolute_difference_as_percent_of_the_mean_size": 10.6, "mean_absolute_difference_in_changes_between_members_as_percent_of_their_mean_size": 18.5}, "RPBE-D3 against CCSD(T)-corrected": {"on_each_member's_sign": {"agree": 4, "disagree": 0}, "on_each_pair's_order": {"agree": 5, "disagree": 0, "too_close_to_tell": 1}, "mean_difference": 0.025, "mean_absolute_difference_as_percent_of_the_mean_size": 15.9, "mean_absolute_difference_in_changes_between_members_as_percent_of_their_mean_size": 23.5}, "HSE06-D3 against CCSD(T)-corrected": {"on_each_member's_sign": {"agree": 4, "disagree": 0}, "on_each_pair's_order": {"agree": 5, "disagree": 0, "too_close_to_tell": 1}, "mean_difference": -0.16, "mean_absolute_difference_as_percent_of_the_mean_size": 15.4, "mean_absolute_difference_in_changes_between_members_as_percent_of_their_mean_size": 3.1}, "ωB97M-V against CCSD(T)-corrected": {"on_each_member's_sign": {"agree": 4, "disagree": 0}, "on_each_pair's_order": {"agree": 5, "disagree": 0, "too_close_to_tell": 1}, "mean_difference": -0.125, "mean_absolute_difference_as_percent_of_the_mean_size": 12.0, "mean_absolute_difference_in_changes_between_members_as_percent_of_their_mean_size": 1.9}}}]}